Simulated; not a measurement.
{"material": "R-3 SbI₃(10-11) on P2/c YTaO₄(010)", "family": "junctions of semiconductors and insulators", "design": {"substrate": "YTaO4", "film": "SbI3", "fit": 1}, "method": "One abrupt interface between two stoichiometric slabs in vacuum, at 0 K, with the film strained to the substrate. Indices are on the axes of each space group's standard setting. Each crystal was relaxed beforehand in r²SCAN+rVV10 in VASP. The learned potential PET-MAD ranked its faces and endings, and with D3 chose the arrangement, and but for magnetic metals and some other magnets set the film's thinning and inner displacements and each slab's far face, which DFT holds as they are. r²SCAN+rVV10 in our DFT code (PAW, 480 eV, dipole correction) relaxed up to 6 Å on each side of the interface, and the same atoms of each slab alone, for up to three pairs of endings. The values are those of the pair with the highest work of separation less the cost of its two cuts, which is the potential's less what the bare slabs gain in DFT. Band edges are those of the unstrained bulk crystals in HSE06, plus any spin–orbit shift from r²SCAN in VASP, lined up by the atoms' potentials in each slab's middle, and followed to the interface along any field there.", "check_against_measurements": {"summary": "The valence offsets were compared with published measurements on 103 pairs, whatever face was measured, and the conduction offsets on 40, many of them derived from measured gaps. They were 0.91 and 0.93 eV off (root mean square). Half of the valence offsets were within 0.38 eV, but 19 missed by over 1 eV, and the worst by 3.9 eV. Sorted afterwards, those with a face that is said to be made neutral by a partly filled plane, or with a warning of a field, did no better than predicting no change, and those with a gap of over 6 eV were about 1.2 eV off. The work and the dipole are unchecked. About a fifth of the library was added after this comparison: most of its magnets, ordered alloys and semimetals, every crystal of over 24 atoms, and those with Pr, Nd or a noble gas.", "properties": {"valence offset": {"bar": "missed, with a mean error in a change of 0.92 eV, against a bar of 0.35 and 1.76 for predicting no change", "least_change_taken_as_resolved": "0.95 eV"}, "conduction offset": {"bar": "missed, with a mean error in a change of 0.70 eV, against a bar of 0.35 and 1.42 for predicting no change", "least_change_taken_as_resolved": "0.95 eV"}}}, "known_limit": "Our DFT code often warns that a k-mesh, which is shifted off Γ, lacks the crystal's symmetry. For 107 bulk crystals with that warning, the HSE06 gaps were within 0.1 eV of VASP's. Its effect on the slabs is untested.", "warnings": ["Nothing tests how far the two crystals would react in time, or whether this interface could be grown. Other faces, endings or oxygen contents can give very different values."], "caution": "Some of these results are doubtful; see the notes after them.", "substrate": {"formula": "YTaO4", "space_group": "P2/c", "lattice_lengths_A": [5.108, 5.432, 5.293], "face": "(010)", "cells_in_the_ending": 1, "outer_planes_before_relaxing": "O₂, Y at 0.8 Å, Ta at 1.2 Å, O₂ at 1.9 Å", "on_the_relaxed_bare_face": "each element's outermost atom lies at a depth of 0.0 Å for O, 0.9 Å for Y and 1.1 Å for Ta", "hse06_gap_eV": 5.63, "r2scan_rvv10_gap_without_spin_orbit_coupling_eV": 4.56, "spin_orbit_coupling_included": true, "bare_ionisation_energy_eV": 8.67, "bare_electron_affinity_eV": 3.03}, "film": {"formula": "SbI3", "space_group": "R-3", "lattice_lengths_A": [7.431, 7.431, 20.74], "face": "(10-11)", "cells_in_the_ending": 1, "outer_planes_before_relaxing": "I, I at 1.0 Å, Sb at 1.5 Å, I at 2.1 Å", "on_the_relaxed_bare_face": "each element's outermost atom lies at a depth of 0.0 Å for I and 1.6 Å for Sb", "note": "The lattice lengths are the unstrained crystal's, and the bare levels the strained film's.", "hse06_gap_eV": 2.19, "r2scan_rvv10_gap_without_spin_orbit_coupling_eV": 2.27, "spin_orbit_coupling_included": true, "bare_ionisation_energy_eV": 6.37, "bare_electron_affinity_eV": 4.18}, "fit": "2 cells of SbI₃(10-11) on 4 of YTaO₄(010), with [1-210] along [10-1], in 107.4 Å² and 240 atoms; the film is strained by +4.8% and −4.7% in the plane and +0.5% along its normal", "values": {"valence_offset_eV": 1.95, "conduction_offset_eV": -1.49, "work_of_separation_J_per_m2": 0.27, "shortest_distance_across_A": 2.9, "interface_dipole_eV": -0.34, "alignment": "straddling (type I), with the lower conduction edge in SbI₃ and the higher valence edge in SbI₃"}, "standard_errors": {}, "definitions": {"valence_offset_eV": "The film's valence edge less the substrate's.", "conduction_offset_eV": "The film's conduction edge less the substrate's.", "work_of_separation_J_per_m2": "The energy to part the interface into two relaxed slabs, with the film still strained.", "shortest_distance_across_A": "The shortest distance between an atom of the substrate and one of the film.", "interface_dipole_eV": "How far joining raises the film's levels against the substrate's, from where a common vacuum level puts them."}, "search": ["the learned potential PET-MAD, with D3's dispersion, relaxed 32 placings of 2 pairs of endings, and has a work of separation of 0.30 J/m² for this one", "YTaO₄ ends, before relaxing and in one cell of its face, in O₂, Y at 0.8 Å, Ta at 1.2 Å, O₂ at 1.9 Å", "SbI₃ ends, before relaxing and in one cell of its face, in I, I at 1.0 Å, Sb at 1.5 Å, I at 2.1 Å"], "other_endings": ["in the same DFT with SbI₃ ending in I, I at 2.0 Å, Sb at 2.5 Å, which ranks 0.04 J/m² behind: valence offset +2.33 eV, conduction offset −1.12 eV, dipole −0.08 eV and work of separation 0.23 J/m², with a bare ionisation energy of 6.26 eV for SbI₃ and Sb–O nearest across (its joined cell's furthest atom, of I, moved 2.56 Å; less sure, for a rearranged joined cell and a slab that may have changed form)"], "bonding": "shortest distance across 2.90 Å (Sb–O, the film's atom first); contacts within 1.17 times their covalent radii and 0.7 Å of both atoms' shortest: I–Y 2.8 per nm² at 3.24–3.57 Å", "structure": {"cell_A": [[5.71, 5.258, 0.0], [-9.014, 10.517, 0.0], [0.0, 0.0, 53.76]], "symbols": "O O Y Ta O O O O Ta Y O O O O Y Ta O O O O Ta Y O O O O Y Ta O O O O Ta Y O O O O Y Ta O O O O Ta Y O O O O Y Ta O O O O Ta Y O O O O Y Ta O O O O Ta Y O O O O Y Ta O O O O Ta Y O O O O Y Ta O O O O Ta Y O O O O Y Ta O O O O Ta Y O O O O Y Ta O O O O Ta Y O O O O Y Ta O O O O Ta Y O O O O Y Ta O O O O Ta Y O O O O Y Ta O O O O Ta Y O O O O Y Ta O O O O Ta Y O O O O Y Ta O O O O Ta Y O O O O Y Ta O O O O Ta Y O O I I Sb I I Sb I I I I Sb I I Sb I I I I Sb I I Sb I I I I Sb I I Sb I I I I Sb I I Sb I I I I Sb I I Sb I I", "substrate_atoms": 192, "positions_from_the_learned_potential_A": [[-2.78, 7.66, 6.95], [-0.83, 5.49, 6.96], [1.05, 9.2, 7.91], [-1.8, 6.57, 8.07], [-3.17, 5.34, 8.81], [-0.44, 7.81, 8.81], [-0.18, 10.46, 9.62], [-2.83, 7.95, 9.62], [-1.5, 9.2, 10.31], [0.75, 6.57, 10.67], [-0.33, 8.39, 11.5], [-2.68, 10.02, 11.5], [-2.98, 7.37, 12.4], [-0.62, 5.78, 12.4], [1.05, 9.2, 13.23], [-1.8, 6.57, 13.62], [-3.13, 5.3, 14.34], [-0.47, 7.85, 14.34], [-0.17, 10.48, 15.01], [-2.83, 7.93, 15.01], [-1.5, 9.2, 15.73], [0.75, 6.57, 16.12], [-0.32, 8.41, 16.95], [-2.68, 9.99, 16.95], [-2.98, 7.37, 17.84], [-0.62, 5.78, 17.84], [1.05, 9.2, 18.66], [-1.8, 6.57, 19.05], [-3.13, 5.3, 19.77], [-0.47, 7.85, 19.77], [-0.17, 10.48, 20.44], [-2.83, 7.93, 20.44], [-1.5, 9.2, 21.17], [0.75, 6.57, 21.55], [-0.32, 8.41, 22.38], [-2.68, 9.99, 22.38], [-2.98, 7.38, 23.29], [-0.63, 5.76, 23.3], [1.05, 9.2, 24.12], [-1.81, 6.57, 24.48], [-3.11, 5.29, 25.2], [-0.5, 7.84, 25.17], [-0.15, 10.44, 25.99], [-2.9, 7.96, 25.97], [-1.55, 9.2, 26.7], [0.74, 6.55, 26.93], [-0.62, 8.07, 27.8], [-2.54, 10.28, 27.86], [-2.18, 12.92, 6.95], [-0.22, 10.75, 6.96], [-4.06, 9.2, 7.91], [-1.2, 11.83, 8.07], [-2.57, 10.59, 8.81], [-5.55, 7.81, 8.81], [-5.29, 10.46, 9.62], [-2.22, 13.2, 9.62], [-6.61, 9.2, 10.31], [-4.36, 6.57, 10.67], [-5.44, 8.39, 11.5], [-7.78, 10.02, 11.5], [-2.38, 12.62, 12.4], [-0.02, 11.04, 12.4], [-4.06, 9.2, 13.23], [-1.2, 11.83, 13.62], [-2.53, 10.56, 14.34], [-5.58, 7.85, 14.34], [-5.28, 10.48, 15.01], [-2.23, 13.19, 15.01], [-6.61, 9.2, 15.73], [-4.36, 6.57, 16.12], [-5.43, 8.41, 16.95], [-7.79, 9.99, 16.95], [-2.38, 12.62, 17.84], [-0.02, 11.04, 17.84], [-4.06, 9.2, 18.66], [-1.2, 11.83, 19.05], [-2.53, 10.56, 19.77], [-5.58, 7.85, 19.77], [-5.28, 10.48, 20.44], [-2.23, 13.19, 20.44], [-6.61, 9.2, 21.17], [-4.36, 6.57, 21.55], [-5.43, 8.41, 22.38], [-7.79, 9.99, 22.38], [-2.37, 12.64, 23.27], [-0.02, 11.01, 23.29], [-4.06, 9.2, 24.1], [-1.21, 11.82, 24.46], [-2.53, 10.56, 25.16], [-5.58, 7.82, 25.15], [-5.24, 10.46, 25.94], [-2.25, 13.19, 25.92], [-6.59, 9.19, 26.64], [-4.39, 6.57, 26.93], [-5.57, 8.2, 27.8], [-7.67, 10.16, 27.75], [1.73, 2.41, 6.95], [-5.33, 10.75, 6.96], [-3.46, 14.46, 7.91], [-6.31, 11.83, 8.07], [-7.67, 10.59, 8.81], [-4.95, 13.07, 8.81], [4.33, 5.2, 9.62], [1.68, 2.69, 9.62], [3.0, 3.94, 10.31], [-3.76, 11.83, 10.67], [-4.84, 13.64, 11.5], [1.83, 4.76, 11.5], [1.52, 2.11, 12.4], [-5.13, 11.04, 12.4], [-3.45, 14.46, 13.23], [-6.31, 11.83, 13.62], [-7.64, 10.56, 14.34], [-4.98, 13.11, 14.34], [4.34, 5.22, 15.01], [1.67, 2.67, 15.01], [3.01, 3.94, 15.73], [-3.75, 11.83, 16.12], [-4.83, 13.67, 16.95], [1.82, 4.74, 16.95], [1.52, 2.11, 17.84], [-5.13, 11.04, 17.84], [-3.45, 14.46, 18.66], [-6.31, 11.83, 19.05], [-7.64, 10.56, 19.77], [-4.98, 13.11, 19.77], [4.34, 5.22, 20.44], [1.67, 2.67, 20.44], [3.01, 3.94, 21.17], [-3.75, 11.83, 21.55], [-4.83, 13.67, 22.38], [1.82, 4.74, 22.38], [1.53, 2.14, 23.28], [-5.14, 11.02, 23.27], [-3.45, 14.47, 24.1], [-6.31, 11.84, 24.45], [-7.62, 10.58, 25.14], [-4.98, 13.1, 25.15], [4.4, 5.19, 25.96], [1.66, 2.71, 25.98], [3.05, 3.95, 26.7], [-3.75, 11.85, 26.84], [-4.94, 13.41, 27.82], [2.13, 5.08, 27.81], [2.33, 7.66, 6.95], [4.28, 5.49, 6.96], [0.45, 3.95, 7.91], [3.3, 6.57, 8.07], [1.94, 5.34, 8.81], [-1.04, 2.55, 8.81], [-0.78, 5.2, 9.62], [2.28, 7.95, 9.62], [-2.1, 3.94, 10.31], [0.15, 1.32, 10.67], [-0.93, 3.13, 11.5], [-3.28, 4.76, 11.5], [2.12, 7.37, 12.4], [4.49, 5.78, 12.4], [0.45, 3.94, 13.23], [3.31, 6.57, 13.62], [1.97, 5.3, 14.34], [-1.07, 2.59, 14.34], [-0.77, 5.22, 15.01], [2.28, 7.93, 15.01], [-2.1, 3.94, 15.73], [0.15, 1.31, 16.12], [-0.92, 3.15, 16.95], [-3.28, 4.74, 16.95], [2.12, 7.37, 17.84], [4.49, 5.78, 17.84], [0.45, 3.94, 18.66], [3.31, 6.57, 19.05], [1.97, 5.3, 19.77], [-1.07, 2.59, 19.77], [-0.77, 5.22, 20.44], [2.28, 7.93, 20.44], [-2.1, 3.94, 21.17], [0.15, 1.31, 21.55], [-0.92, 3.15, 22.38], [-3.28, 4.74, 22.38], [2.14, 7.39, 23.31], [4.48, 5.77, 23.29], [0.46, 3.95, 24.12], [3.31, 6.57, 24.49], [2.0, 5.31, 25.17], [-1.08, 2.58, 25.23], [-0.71, 5.16, 25.99], [2.22, 7.97, 26.01], [-2.11, 3.95, 26.71], [0.18, 1.32, 26.91], [-1.21, 2.85, 27.94], [-2.99, 5.07, 27.85], [-3.34, 9.5, 46.81], [-3.43, 13.58, 45.79], [-1.27, 8.6, 45.23], [-0.21, 11.53, 44.7], [-5.76, 10.51, 43.58], [-5.16, 13.24, 43.24], [-2.47, 8.51, 42.72], [-2.61, 12.59, 41.59], [0.73, 10.82, 40.65], [-5.0, 9.67, 39.56], [-4.21, 12.54, 39.05], [-1.8, 7.61, 38.51], [-1.76, 11.79, 37.54], [-6.7, 9.49, 37.01], [-5.92, 12.36, 36.5], [-4.28, 8.58, 35.41], [-2.54, 14.82, 34.46], [-1.14, 11.0, 33.42], [-5.74, 8.83, 32.82], [-5.06, 11.57, 32.5], [-3.29, 8.04, 31.28], [-2.24, 10.92, 30.82], [-1.96, 13.88, 30.49], [0.33, 10.44, 29.77], [4.02, 6.87, 46.81], [-1.78, 5.69, 45.79], [0.38, 0.71, 45.23], [1.44, 3.64, 44.7], [1.6, 7.88, 43.58], [-3.51, 5.35, 43.24], [4.89, 5.88, 42.72], [-0.96, 4.71, 41.59], [2.38, 2.94, 40.65], [2.37, 7.05, 39.56], [-2.56, 4.65, 39.05], [-3.45, 15.5, 38.51], [-0.1, 3.91, 37.54], [0.66, 6.86, 37.01], [1.45, 9.73, 36.5], [3.09, 5.95, 35.41], [-0.93, 6.88, 34.48], [0.41, 3.14, 33.2], [1.58, 6.15, 32.84], [2.24, 8.92, 32.61], [3.93, 5.44, 31.13], [-0.88, 3.08, 30.58], [-0.21, 6.03, 30.26], [1.61, 2.19, 29.67]], "relaxed_positions_A": [[-2.78, 7.66, 6.95], [-0.83, 5.49, 6.96], [1.05, 9.2, 7.91], [-1.8, 6.57, 8.07], [-3.17, 5.34, 8.81], [-0.44, 7.81, 8.81], [-0.18, 10.46, 9.62], [-2.83, 7.95, 9.62], [-1.5, 9.2, 10.31], [0.75, 6.57, 10.67], [-0.33, 8.39, 11.5], [-2.68, 10.02, 11.5], [-2.98, 7.37, 12.4], [-0.62, 5.78, 12.4], [1.05, 9.2, 13.23], [-1.8, 6.57, 13.62], [-3.13, 5.3, 14.34], [-0.47, 7.85, 14.34], [-0.17, 10.48, 15.01], [-2.83, 7.93, 15.01], [-1.5, 9.2, 15.73], [0.75, 6.57, 16.12], [-0.32, 8.41, 16.95], [-2.68, 9.99, 16.95], [-2.98, 7.37, 17.84], [-0.62, 5.78, 17.84], [1.05, 9.2, 18.66], [-1.8, 6.57, 19.05], [-3.13, 5.3, 19.77], [-0.47, 7.85, 19.77], [-0.17, 10.48, 20.44], [-2.83, 7.93, 20.44], [-1.5, 9.2, 21.17], [0.75, 6.57, 21.55], [-0.32, 8.41, 22.38], [-2.68, 9.99, 22.38], [-2.97, 7.38, 23.28], [-0.63, 5.76, 23.29], [1.05, 9.2, 24.12], [-1.81, 6.57, 24.48], [-3.12, 5.29, 25.18], [-0.5, 7.85, 25.16], [-0.15, 10.44, 25.97], [-2.9, 7.95, 25.96], [-1.54, 9.2, 26.7], [0.75, 6.55, 26.92], [-0.61, 8.07, 27.79], [-2.53, 10.28, 27.84], [-2.18, 12.92, 6.95], [-0.22, 10.75, 6.96], [-4.06, 9.2, 7.91], [-1.2, 11.83, 8.07], [-2.57, 10.59, 8.81], [-5.55, 7.81, 8.81], [-5.29, 10.46, 9.62], [-2.22, 13.2, 9.62], [-6.61, 9.2, 10.31], [-4.36, 6.57, 10.67], [-5.44, 8.39, 11.5], [-7.78, 10.02, 11.5], [-2.38, 12.62, 12.4], [-0.02, 11.04, 12.4], [-4.06, 9.2, 13.23], [-1.2, 11.83, 13.62], [-2.53, 10.56, 14.34], [-5.58, 7.85, 14.34], [-5.28, 10.48, 15.01], [-2.23, 13.19, 15.01], [-6.61, 9.2, 15.73], [-4.36, 6.57, 16.12], [-5.43, 8.41, 16.95], [-7.79, 9.99, 16.95], [-2.38, 12.62, 17.84], [-0.02, 11.04, 17.84], [-4.06, 9.2, 18.66], [-1.2, 11.83, 19.05], [-2.53, 10.56, 19.77], [-5.58, 7.85, 19.77], [-5.28, 10.48, 20.44], [-2.23, 13.19, 20.44], [-6.61, 9.2, 21.17], [-4.36, 6.57, 21.55], [-5.43, 8.41, 22.38], [-7.79, 9.99, 22.38], [-2.37, 12.64, 23.27], [-0.02, 11.01, 23.28], [-4.06, 9.2, 24.11], [-1.2, 11.82, 24.46], [-2.53, 10.55, 25.16], [-5.58, 7.83, 25.14], [-5.25, 10.47, 25.94], [-2.25, 13.18, 25.92], [-6.59, 9.19, 26.64], [-4.38, 6.56, 26.93], [-5.58, 8.19, 27.79], [-7.66, 10.17, 27.75], [1.73, 2.41, 6.95], [-5.33, 10.75, 6.96], [-3.46, 14.46, 7.91], [-6.31, 11.83, 8.07], [-7.67, 10.59, 8.81], [-4.95, 13.07, 8.81], [4.33, 5.2, 9.62], [1.68, 2.69, 9.62], [3.0, 3.94, 10.31], [-3.76, 11.83, 10.67], [-4.84, 13.64, 11.5], [1.83, 4.76, 11.5], [1.52, 2.11, 12.4], [-5.13, 11.04, 12.4], [-3.45, 14.46, 13.23], [-6.31, 11.83, 13.62], [-7.64, 10.56, 14.34], [-4.98, 13.11, 14.34], [4.34, 5.22, 15.01], [1.67, 2.67, 15.01], [3.01, 3.94, 15.73], [-3.75, 11.83, 16.12], [-4.83, 13.67, 16.95], [1.82, 4.74, 16.95], [1.52, 2.11, 17.84], [-5.13, 11.04, 17.84], [-3.45, 14.46, 18.66], [-6.31, 11.83, 19.05], [-7.64, 10.56, 19.77], [-4.98, 13.11, 19.77], [4.34, 5.22, 20.44], [1.67, 2.67, 20.44], [3.01, 3.94, 21.17], [-3.75, 11.83, 21.55], [-4.83, 13.67, 22.38], [1.82, 4.74, 22.38], [1.53, 2.14, 23.27], [-5.14, 11.02, 23.27], [-3.45, 14.47, 24.11], [-6.31, 11.84, 24.46], [-7.62, 10.57, 25.13], [-4.97, 13.11, 25.15], [4.39, 5.2, 25.95], [1.66, 2.7, 25.97], [3.04, 3.95, 26.7], [-3.75, 11.84, 26.84], [-4.95, 13.41, 27.81], [2.13, 5.08, 27.81], [2.33, 7.66, 6.95], [4.28, 5.49, 6.96], [0.45, 3.95, 7.91], [3.3, 6.57, 8.07], [1.94, 5.34, 8.81], [-1.04, 2.55, 8.81], [-0.78, 5.2, 9.62], [2.28, 7.95, 9.62], [-2.1, 3.94, 10.31], [0.15, 1.32, 10.67], [-0.93, 3.13, 11.5], [-3.28, 4.76, 11.5], [2.12, 7.37, 12.4], [4.49, 5.78, 12.4], [0.45, 3.94, 13.23], [3.31, 6.57, 13.62], [1.97, 5.3, 14.34], [-1.07, 2.59, 14.34], [-0.77, 5.22, 15.01], [2.28, 7.93, 15.01], [-2.1, 3.94, 15.73], [0.15, 1.31, 16.12], [-0.92, 3.15, 16.95], [-3.28, 4.74, 16.95], [2.12, 7.37, 17.84], [4.49, 5.78, 17.84], [0.45, 3.94, 18.66], [3.31, 6.57, 19.05], [1.97, 5.3, 19.77], [-1.07, 2.59, 19.77], [-0.77, 5.22, 20.44], [2.28, 7.93, 20.44], [-2.1, 3.94, 21.17], [0.15, 1.31, 21.55], [-0.92, 3.15, 22.38], [-3.28, 4.74, 22.38], [2.14, 7.39, 23.3], [4.48, 5.77, 23.28], [0.46, 3.95, 24.12], [3.31, 6.57, 24.49], [1.99, 5.3, 25.16], [-1.08, 2.58, 25.2], [-0.72, 5.17, 25.97], [2.22, 7.96, 25.99], [-2.11, 3.94, 26.7], [0.18, 1.33, 26.92], [-1.21, 2.84, 27.89], [-3.0, 5.06, 27.84], [-3.39, 9.5, 46.87], [-3.48, 13.57, 45.86], [-1.32, 8.6, 45.3], [-0.26, 11.53, 44.77], [-5.81, 10.51, 43.65], [-5.21, 13.24, 43.31], [-2.52, 8.51, 42.79], [-2.66, 12.59, 41.65], [0.68, 10.82, 40.72], [-5.05, 9.67, 39.62], [-4.26, 12.54, 39.12], [-1.85, 7.61, 38.58], [-1.81, 11.79, 37.61], [-6.75, 9.49, 37.08], [-5.97, 12.36, 36.57], [-4.32, 8.58, 35.48], [-2.57, 14.83, 34.52], [-1.14, 11.01, 33.49], [-5.74, 8.86, 32.89], [-5.06, 11.59, 32.58], [-3.29, 8.03, 31.4], [-2.21, 10.94, 30.9], [-1.97, 13.85, 30.5], [0.32, 10.44, 29.81], [3.97, 6.87, 46.87], [-1.83, 5.69, 45.86], [0.33, 0.71, 45.3], [1.39, 3.64, 44.77], [1.55, 7.88, 43.65], [-3.56, 5.35, 43.31], [4.84, 5.88, 42.79], [-1.01, 4.7, 41.65], [2.33, 2.94, 40.72], [2.32, 7.04, 39.62], [-2.6, 4.65, 39.12], [-3.5, 15.5, 38.58], [-0.15, 3.9, 37.61], [0.61, 6.86, 37.08], [1.4, 9.73, 36.57], [3.04, 5.95, 35.48], [-0.96, 6.9, 34.54], [0.4, 3.11, 33.31], [1.56, 6.2, 32.91], [2.22, 8.94, 32.7], [3.91, 5.4, 31.24], [-0.84, 3.07, 30.76], [-0.24, 5.99, 30.3], [1.58, 2.19, 29.72]], "largest_force_eV_per_A": 0.078}, "notes_on_the_results": {"warnings": ["The slab of SbI₃ carries a field, by which its levels are put 0.13 eV lower at the interface than in its middle. The values are less sure for that."]}, "run_times": ["structure search with the learned potential PET-MAD and D3 (240 atoms): 546 s on 16 vCPUs (AMD EPYC).", "r²SCAN+rVV10 potentials and edges of a bulk crystal in our DFT code, 2 runs (8 to 12 atoms): 4 to 7 s each on 16 vCPUs (AMD EPYC).", "HSE06 band edges of a bulk crystal in our DFT code, 2 runs (8 to 12 atoms): 12 to 41 s each on 16 vCPUs (AMD EPYC, Intel Xeon).", "r²SCAN+rVV10 relaxation of a slab in our DFT code, 5 runs (48 to 240 atoms): 35 to 1,998 s each on 16 vCPUs (Intel Xeon).", "r²SCAN+rVV10 single point of a slab in our DFT code, 4 runs (48 to 240 atoms): 50 to 1,546 s each on 16 vCPUs (Intel Xeon).", "r²SCAN+rVV10 single point of a slab in our DFT code (240 atoms): 258 s on 60 vCPUs (Intel Xeon)."]}